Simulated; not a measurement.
{"reaction": "NbF5 + Al(CH3)2Cl → NbClF4 + Al(CH3)2F", "what": "Exchange of ligands in the gas: F on Nb changes places with Cl on the Al of Al(CH3)2Cl.", "about": "One reaction of two uncharged molecules in the gas. The first is a precursor for atomic layer or chemical vapour deposition, a fragment of one or the product of its earlier exchanges, and the other a co-reactant, etchant, by-product or radical that it may meet. Such reactions run where doses overlap, and are only analogues of those on a surface. The reaction was listed by rule, so the same pair may react faster in another way, and its molecules may never have been made. Each is taken as a monomer, though some, such as BH3 and many of Al's, dimerise. Formulas show which atoms are joined, and no multiple bonds.", "method": {"program": "PySCF 2.15.1, in Gaussian basis sets with density fitting. Elements beyond Kr have scalar-relativistic core potentials, and lighter ones no relativity.", "search": "The learned potential OrbMol-v2 searched each molecule's shapes, conformers and spins. It sought the path from random guesses with the bonds half made, and by drawing the free molecules together, and followed each saddle down on both sides. Isomers of one complex are taken to interconvert freely.", "structures": "The lowest few forms of each molecule and the lowest path's saddles were relaxed in ωB97X-D3(BJ), in def2-TZVP with def2-SVP on C and H. So were that path's intermediates, and the reactants' complex and the deepest one where the potential binds them by over 34 kJ/mol, in one whole spin. That functional also gave the harmonic vibrations (by finite differences), the dipoles, the Mayer bond orders and the Hirshfeld charges, whose free atoms are spherical, spin-restricted Hartree–Fock ones.", "energies": "Single points on those structures in def2-TZVPD, with no counterpoise correction. ωB97M-V is the main method, and each molecule has the spin that is lowest in it. Open shells are unrestricted, and so is a singlet saddle, pair's complex or molecule with a partly filled d shell, where ωB97X-D3(BJ) finds that lower. Those states were tested for stability only in that functional, from which the others start. The d⁰ molecules of Cr, Ru and Os were tested too, unless a doubt says otherwise, but are taken as open shells only where all four functionals prefer that by 8 kJ/mol or more, since exact exchange favours it. Other singlet molecules are restricted and untested. r²SCAN has no exact exchange, and usually puts barriers too low. Spin–orbit coupling is left out, but for the levels of free O, OH and halogen atoms, which are from separate first-order PBE0 runs in our DFT code.", "CCSD(T)": "On restricted Hartree–Fock orbitals with a frozen core, in def2-TZVPP, plus MP2's change on going to def2-QZVPP. It isn't extrapolated to a complete basis. Transition metals' outer s and p shells, and the d shells of Ga to Br and In to I, are correlated in these valence bases with no counterpoise correction, which overbinds their saddles and complexes (by up to 26 kJ/mol, or 39%, in a few tests in MP2).", "thermal_terms": "Ideal gases at 1 bar, of rigid rotors with unscaled harmonic vibrations, each in one conformer. The entropy of modes under about 100 cm⁻¹ is damped by Grimme's formula. All the methods share these terms.", "rates": "Transition-state theory from the free reactants over each saddle, with Eckart's tunnelling. That is in series with their meeting, as hard spheres 5 Å across, and with the products' parting, by detailed balance with such a meeting (or for a single product, with its falling apart at kT/h). They're forward rates, in the limit of high pressure, with any complex in a steady state. An error of 10 kJ/mol changes one eightfold at 300 °C. The shared entropies' error can be tenfold too, and isn't in the spread."}, "known_errors": ["Against measurements on small molecules, ωB97M-V missed three of our five marks. Its reaction enthalpies are off by 7 kJ/mol on average (8%) in 27 cases with no transition metal, which passed, and by 20 (24%) in 14 with one, which missed. Its 16 rates of abstraction are off threefold on average, which passed. Its 12 other rates are off twentyfold, and their changes between like cases by 106%, which missed. The worst are its only two of transition metals: Ti(NMe2)4 with NH3 is ten million times too slow, for no known reason, and Fe(CO)4 with H2, which changes spin, 20,000 times too fast. Its 20 activation energies are off by 7 kJ/mol (42%), which missed. In that order CCSD(T), which lacks that Ti case, is off by 6%, 16%, elevenfold, eightfold and 21%. Four more cases have no calculated rate. Nearly all the rates are of silanes and germanes, and none is of Mo, W, Ru, Rh or Ir, nor of an exchange between centres, a silylation, an addition to an oxo or a transfer of O.", "In 47 random cases with a rate, most of them small, a separate search from other random starts gave one over ten times higher in 1 (2%), by 300,000 times, and over ten times lower in 2.", "DFT refines only the potential's lowest saddle for a stage, unless that fails. "], "molecules": {"NbF5": {"spin": "singlet", "reacting_bonds": ["Nb–F 1.87 Å, order 0.93"], "charges_e": ["Nb +1.16"], "dipole_D": 0.01, "symmetry_number": 6}, "Al(CH3)2Cl": {"spin": "singlet", "reacting_bonds": ["Al–Cl 2.11 Å, order 1.14"], "charges_e": ["Al +0.58"], "dipole_D": 2.18, "symmetry_number": 2}, "NbClF4": {"spin": "singlet", "reacting_bonds": ["Nb–Cl 2.25 Å, order 1.12"], "charges_e": ["Nb +1.06"], "dipole_D": 0.76, "symmetry_number": 2}, "Al(CH3)2F": {"spin": "singlet", "reacting_bonds": ["Al–F 1.67 Å, order 1.06"], "charges_e": ["Al +0.65"], "dipole_D": 1.97, "symmetry_number": 2}}, "reaction_enthalpy_at_298_K_kJ_mol": {"ωB97M-V": 8.2, "PW6B95-D3(BJ)": 2.1, "PBE0-D3(BJ)": 6.2, "r²SCAN-D4": 5.6, "CCSD(T)": 1.7, "range": "6.5 kJ/mol, of values near zero", "signs": "too near zero to tell"}, "of_which_zero_point_kJ_mol": -0.2, "reaction_entropy_at_298_K_J_mol_K": 10.4, "ωB97M-V_reaction_free_energy_at_1_bar_kJ_mol": {"100 °C": 4.4, "200 °C": 3.4, "300 °C": 2.5, "400 °C": 1.6}, "paths": [{"whole_spin": "singlet", "tries": 64, "path": "The lowest found. A lower one may exist.", "stages": [{"no_barrier": "On the potential the free reactants can fall together into an intermediate with both the old and the new bonds with no barrier. ωB97X-D3(BJ) single points at 21 places on that approach, from +1 to -143 kJ/mol over those molecules in their lowest spins, show none over 4 kJ/mol, though one between two of them wouldn't show, and that functional and basis tend to bind more than ωB97M-V does."}, {"no_barrier": "On the potential the free products can fall together into an intermediate with both the old and the new bonds with no barrier. ωB97X-D3(BJ) single points at 22 places on that approach, from +2 to -147 kJ/mol over those molecules in their lowest spins, show none over 4 kJ/mol, though one between two of them wouldn't show, and that functional and basis tend to bind more than ωB97M-V does."}], "lowest_complexes_found": [{"what": "the products' complex", "enthalpy_over_the_free_reactants_at_298_K_kJ_mol": {"ωB97M-V": -130.1, "PW6B95-D3(BJ)": -133.4, "PBE0-D3(BJ)": -121.8, "r²SCAN-D4": -133.7, "range": "11.9 kJ/mol, 9% of their mean size", "signs": "agree"}, "entropy_at_298_K_J_mol_K": -180.8, "parting": ["Nb–F 2.09 Å, order 0.39", "Al–Cl 4.86 Å, order 0.00"], "forming": ["Nb–Cl 2.25 Å, order 1.16", "Al–F 1.84 Å, order 0.54"], "other_bonds_between_the_two": ["F–Al 1.86 Å, order 0.51"], "charge_on_the_first_reactants_atoms_e": -0.04}, {"what": "an intermediate with both the old and the new bonds", "enthalpy_over_the_free_reactants_at_298_K_kJ_mol": {"ωB97M-V": -118.3, "PW6B95-D3(BJ)": -117.1, "PBE0-D3(BJ)": -110.6, "r²SCAN-D4": -117.4, "range": "7.7 kJ/mol, 7% of their mean size", "signs": "agree"}, "entropy_at_298_K_J_mol_K": -176.0, "parting": ["Nb–F 2.07 Å, order 0.41", "Al–Cl 2.33 Å, order 0.53"], "forming": ["Nb–Cl 2.52 Å, order 0.65", "Al–F 1.84 Å, order 0.53"], "charge_on_the_first_reactants_atoms_e": -0.02}, {"what": "the reactants' complex", "enthalpy_over_the_free_reactants_at_298_K_kJ_mol": {"ωB97M-V": -89.1, "PW6B95-D3(BJ)": -90.6, "PBE0-D3(BJ)": -85.1, "r²SCAN-D4": -92.8, "range": "7.7 kJ/mol, 9% of their mean size", "signs": "agree"}, "entropy_at_298_K_J_mol_K": -182.5, "parting": ["Nb–F 2.10 Å, order 0.36", "Al–Cl 2.10 Å, order 1.18"], "forming": ["Nb–Cl 4.32 Å, order 0.00", "Al–F 1.78 Å, order 0.63"], "other_bonds_between_the_two": ["Nb–C 2.35 Å, order 0.71"], "charge_on_the_first_reactants_atoms_e": -0.02}]}], "rates": {"no_saddle": "The methods enter only by the reaction's free energy, so their agreement says nothing of the rate's error.", "°C": [100, 200, 300, 400], "log10_rate_constant_cm3_per_molecule_and_s": {"ωB97M-V": [-10.2, -10.0, -9.9, -9.8], "PW6B95-D3(BJ)": [-9.7, -9.7, -9.6, -9.6], "PBE0-D3(BJ)": [-10.0, -9.9, -9.8, -9.7], "r²SCAN-D4": [-10.0, -9.8, -9.7, -9.7], "CCSD(T)": [-9.7, -9.7, -9.6, -9.6], "range": [0.5, 0.3, 0.3, 0.2]}, "ωB97M-V_log10_chance_per_collision": [-0.7, -0.5, -0.4, -0.4], "ωB97M-V_limited_at_300_°C_by": "the products' parting, so this is only a ceiling, and the need to line up can make the real rate far lower"}, "doubts": ["Some of these results are doubtful; see the notes after them."], "notes_on_the_results": {"doubts": ["At 100 °C and 1 bar a complex's free energy in ωB97M-V is 62 kJ/mol under both the free reactants' and the products'. So once collisions have cooled it the pair can be held there, and the products may come far more slowly than this rate, which counts only free reactants."]}, "run_times": ["search over shapes, conformers and spins, with the learned potential OrbMol-v2, 4 runs (6 to 10 atoms): 19 to 28 s each on 4 vCPUs (AMD EPYC).", "ωB97X-D3(BJ) relaxations and vibrations, and single points in four functionals, in PySCF, 2 runs (6 atoms): 133 to 293 s each on 8 vCPUs (AMD EPYC).", "ωB97X-D3(BJ) relaxations and vibrations, and single points in four functionals, in PySCF, 2 runs (10 atoms): 127 to 141 s each on 4 vCPUs (AMD EPYC).", "search for a reaction's path, with the learned potential OrbMol-v2 (16 atoms): 382 s on 16 vCPUs (AMD EPYC).", "ωB97X-D3(BJ) single points along a path, in PySCF, 2 runs (16 atoms): 397 to 438 s each on 16 vCPUs (Intel Xeon).", "ωB97X-D3(BJ) relaxation of a complex, its vibrations, and single points in four functionals, in PySCF, 3 runs (16 atoms): 1,016 to 1,890 s each on 16 vCPUs (AMD EPYC).", "CCSD(T) in a triple-zeta basis, and MP2 in that and a quadruple-zeta one, in PySCF, 4 runs (6 to 10 atoms): 167 to 579 s each on 8 vCPUs (AMD EPYC)."]}